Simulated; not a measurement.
{"material": "R-3m CuAlO₂(01-12) on P2₁2₁2₁ BaGeO₃(001)", "family": "junctions of semiconductors and insulators", "design": {"substrate": "BaGeO3", "film": "CuAlO2", "fit": 1}, "method": "One abrupt interface between two stoichiometric slabs in vacuum, at 0 K, with the film strained to the substrate. Indices are on the axes of each space group's standard setting. Each crystal was relaxed beforehand in r²SCAN+rVV10 in VASP. The learned potential PET-MAD ranked its faces and endings, and with D3 chose the arrangement, and but for magnetic metals and some other magnets set the film's thinning and inner displacements and each slab's far face, which DFT holds as they are. r²SCAN+rVV10 in our DFT code (PAW, 480 eV, dipole correction) relaxed up to 6 Å on each side of the interface, and the same atoms of each slab alone, for up to three pairs of endings. The values are those of the pair with the highest work of separation less the cost of its two cuts, which is the potential's less what the bare slabs gain in DFT. Band edges are those of the unstrained bulk crystals in HSE06, plus any spin–orbit shift from r²SCAN in VASP, lined up by the atoms' potentials in each slab's middle, and followed to the interface along any field there.", "check_against_measurements": {"summary": "The valence offsets were compared with published measurements on 103 pairs, whatever face was measured, and the conduction offsets on 40, many of them derived from measured gaps. They were 0.91 and 0.93 eV off (root mean square). Half of the valence offsets were within 0.38 eV, but 19 missed by over 1 eV, and the worst by 3.9 eV. Sorted afterwards, those with a face that is said to be made neutral by a partly filled plane, or with a warning of a field, did no better than predicting no change, and those with a gap of over 6 eV were about 1.2 eV off. The work and the dipole are unchecked. About a fifth of the library was added after this comparison: most of its magnets, ordered alloys and semimetals, every crystal of over 24 atoms, and those with Pr, Nd or a noble gas.", "properties": {"valence offset": {"bar": "missed, with a mean error in a change of 0.92 eV, against a bar of 0.35 and 1.76 for predicting no change", "least_change_taken_as_resolved": "0.95 eV"}, "conduction offset": {"bar": "missed, with a mean error in a change of 0.70 eV, against a bar of 0.35 and 1.42 for predicting no change", "least_change_taken_as_resolved": "0.95 eV"}}}, "known_limit": "Our DFT code often warns that a k-mesh, which is shifted off Γ, lacks the crystal's symmetry. For 107 bulk crystals with that warning, the HSE06 gaps were within 0.1 eV of VASP's. Its effect on the slabs is untested.", "warnings": ["Nothing tests how far the two crystals would react in time, or whether this interface could be grown. Other faces, endings or oxygen contents can give very different values."], "substrate": {"formula": "BaGeO3", "space_group": "P2_12_12_1", "lattice_lengths_A": [4.594, 5.7, 12.793], "face": "(001)", "cells_in_the_ending": 1, "outer_planes_before_relaxing": "O, Ba at 0.5 Å, GeO at 1.2 Å, O at 1.6 Å", "on_the_relaxed_bare_face": "each element's outermost atom lies at a depth of 0.0 Å for O, 0.4 Å for Ba and 1.1 Å for Ge", "hse06_gap_eV": 5.51, "r2scan_rvv10_gap_without_spin_orbit_coupling_eV": 4.32, "spin_orbit_coupling_included": true, "bare_ionisation_energy_eV": 6.62, "bare_electron_affinity_eV": 1.11}, "film": {"formula": "CuAlO2", "space_group": "R-3m", "lattice_lengths_A": [2.834, 2.834, 16.945], "face": "(01-12)", "cells_in_the_ending": 1, "outer_planes_before_relaxing": "O, CuAl at 0.5 Å, O at 1.0 Å, O at 2.4 Å", "on_the_relaxed_bare_face": "each element's outermost atom lies at a depth of 0.0 Å for O, 0.6 Å for Cu and 0.7 Å for Al", "note": "The lattice lengths are the unstrained crystal's, and the bare levels the strained film's.", "hse06_gap_eV": 3.5, "r2scan_rvv10_gap_without_spin_orbit_coupling_eV": 2.24, "spin_orbit_coupling_included": true, "bare_ionisation_energy_eV": 6.27, "bare_electron_affinity_eV": 2.77}, "fit": "5 cells of CuAlO₂(01-12) on 3 of BaGeO₃(001), with [01-1-1] along [010], in 78.6 Å² and 250 atoms; the film is strained by −2.8% and −3.1% in the plane and +2.3% along its normal", "values": {"valence_offset_eV": 2.58, "conduction_offset_eV": 0.57, "work_of_separation_J_per_m2": 1.2, "shortest_distance_across_A": 1.88, "interface_dipole_eV": 2.23, "alignment": "staggered (type II), with the lower conduction edge in BaGeO₃ and the higher valence edge in CuAlO₂"}, "standard_errors": {}, "definitions": {"valence_offset_eV": "The film's valence edge less the substrate's.", "conduction_offset_eV": "The film's conduction edge less the substrate's.", "work_of_separation_J_per_m2": "The energy to part the interface into two relaxed slabs, with the film still strained.", "shortest_distance_across_A": "The shortest distance between an atom of the substrate and one of the film.", "interface_dipole_eV": "How far joining raises the film's levels against the substrate's, from where a common vacuum level puts them."}, "search": ["the learned potential PET-MAD, with D3's dispersion, relaxed 32 placings, and has a work of separation of 1.26 J/m² for this one", "BaGeO₃ ends, before relaxing and in one cell of its face, in O, Ba at 0.5 Å, GeO at 1.2 Å, O at 1.6 Å", "CuAlO₂ ends, before relaxing and in one cell of its face, in O, CuAl at 0.5 Å, O at 1.0 Å, O at 2.4 Å"], "other_endings": [], "bonding": "shortest distance across 1.88 Å (Al–O, the film's atom first); contacts within 1.17 times their covalent radii and 0.7 Å of both atoms' shortest: Al–O 3.8 per nm² at 1.88–1.94 Å, O–Ba 6.4 per nm² at 2.71–3.11 Å, Cu–Ba 6.4 per nm² at 3.00–3.35 Å", "structure": {"cell_A": [[0.0, 5.7, 0.0], [-13.781, 0.0, 0.0], [0.0, 0.0, 50.4]], "symbols": "O Ba O Ge O O Ge O Ba O O Ba O Ge O O Ge O Ba O O Ba O Ge O O Ge O Ba O O Ba O Ge O O Ge O Ba O O Ba O Ge O O Ge O Ba O O Ba O Ge O O Ge O Ba O O Ba O Ge O O Ge O Ba O O Ba O Ge O O Ge O Ba O O Ba O Ge O O Ge O Ba O O Cu Al O O Cu Al O O Cu Al O O Cu Al O O Cu Al O O Cu Al O O Cu Al O O Cu Al O O Cu Al O O Cu Al O O Cu Al O O Cu Al O O Cu Al O O Cu Al O O Cu Al O O Cu Al O O Cu Al O O Cu Al O O Cu Al O O Cu Al O O Cu Al O O Cu Al O O Cu Al O O Cu Al O O Cu Al O O Cu Al O O Cu Al O O Cu Al O O Cu Al O O Cu Al O O Cu Al O O Cu Al O O Cu Al O O Cu Al O O Cu Al O O Cu Al O O Cu Al O O Cu Al O O Cu Al O O Cu Al O", "substrate_atoms": 90, "positions_from_the_learned_potential_A": [[-8.11, 5.24, 6.81], [-5.88, 1.01, 7.21], [-8.11, 2.3, 7.74], [-8.4, 3.98, 7.93], [-5.61, 4.01, 8.26], [-7.91, 4.43, 9.63], [-6.13, 4.56, 9.89], [-5.83, 0.57, 9.98], [-8.19, 1.8, 10.7], [-5.78, 3.5, 11.2], [-8.02, 0.64, 13.07], [-5.63, 4.67, 13.55], [-7.99, 3.45, 14.2], [-7.7, 1.75, 14.35], [-5.92, 1.65, 14.67], [-8.21, 1.2, 15.99], [-5.4, 1.1, 16.31], [-5.69, 5.1, 16.46], [-7.93, 3.88, 17.11], [-5.72, 2.21, 17.59], [-8.1, 4.94, 19.64], [-5.82, 0.96, 19.95], [-8.06, 2.15, 20.7], [-8.4, 3.83, 20.91], [-5.49, 3.85, 21.34], [-7.87, 4.34, 22.58], [-6.09, 4.59, 22.85], [-5.82, 0.58, 22.71], [-8.21, 1.57, 23.45], [-5.73, 3.68, 24.28], [-3.52, 5.24, 6.81], [-1.29, 1.01, 7.21], [-3.52, 2.3, 7.74], [-3.81, 3.98, 7.93], [-1.01, 4.01, 8.26], [-3.31, 4.43, 9.63], [-1.53, 4.56, 9.89], [-1.24, 0.57, 9.98], [-3.6, 1.8, 10.7], [-1.19, 3.5, 11.2], [-3.42, 0.64, 13.07], [-1.04, 4.67, 13.55], [-3.4, 3.45, 14.2], [-3.11, 1.75, 14.35], [-1.32, 1.65, 14.67], [-3.62, 1.2, 15.99], [-0.81, 1.1, 16.31], [-1.1, 5.1, 16.46], [-3.34, 3.88, 17.11], [-1.13, 2.21, 17.59], [-3.49, 4.95, 19.65], [-1.28, 0.97, 19.88], [-3.47, 2.15, 20.71], [-3.72, 3.84, 20.94], [-0.99, 3.88, 21.16], [-3.12, 4.3, 22.62], [-1.34, 4.62, 22.77], [-1.2, 0.63, 22.59], [-3.53, 1.57, 23.45], [-0.7, 3.76, 24.15], [-12.7, 5.24, 6.81], [-10.48, 1.01, 7.21], [-12.71, 2.3, 7.74], [-13.0, 3.98, 7.93], [-10.2, 4.01, 8.26], [-12.5, 4.43, 9.63], [-10.72, 4.56, 9.89], [-10.43, 0.57, 9.98], [-12.78, 1.8, 10.7], [-10.38, 3.5, 11.2], [-12.61, 0.64, 13.07], [-10.23, 4.67, 13.55], [-12.59, 3.45, 14.2], [-12.29, 1.75, 14.35], [-10.51, 1.65, 14.67], [-12.81, 1.2, 15.99], [-10.0, 1.1, 16.31], [-10.29, 5.1, 16.46], [-12.52, 3.88, 17.11], [-10.31, 2.21, 17.59], [-12.73, 5.05, 19.43], [-10.43, 0.96, 19.88], [-12.65, 2.24, 20.51], [-13.02, 3.91, 20.68], [-10.16, 3.81, 21.32], [-12.54, 4.6, 22.26], [-10.82, 4.65, 22.76], [-10.41, 0.61, 22.62], [-12.76, 1.76, 23.3], [-10.86, 3.72, 24.22], [-5.77, 4.9, 43.59], [-5.77, 3.15, 43.02], [-4.39, 0.13, 42.94], [-5.77, 1.38, 42.51], [-4.39, 5.48, 41.11], [-4.39, 3.74, 40.57], [-5.77, 0.92, 40.59], [-4.39, 2.02, 40.02], [-5.77, 0.38, 38.73], [-5.77, 4.34, 38.17], [-4.39, 1.49, 38.17], [-5.77, 2.61, 37.62], [-4.39, 1.03, 36.31], [-4.39, 5.0, 35.76], [-5.77, 2.15, 35.76], [-4.39, 3.27, 35.2], [-5.77, 1.69, 33.9], [-5.77, 5.66, 33.35], [-4.39, 2.81, 33.35], [-5.77, 3.94, 32.79], [-4.39, 2.36, 31.49], [-4.39, 0.63, 30.93], [-5.77, 3.48, 30.94], [-4.39, 4.59, 30.39], [-5.77, 2.94, 29.11], [-5.77, 1.19, 28.56], [-4.41, 4.07, 28.53], [-5.77, 5.17, 27.98], [-4.37, 3.55, 26.68], [-4.42, 1.73, 26.38], [-5.76, 4.59, 25.91], [-4.39, 0.07, 25.57], [-8.52, 4.9, 43.59], [-8.52, 3.15, 43.02], [-7.15, 0.13, 42.94], [-8.52, 1.38, 42.51], [-7.15, 5.48, 41.11], [-7.14, 3.74, 40.57], [-8.52, 0.92, 40.59], [-7.15, 2.02, 40.02], [-8.52, 0.38, 38.73], [-8.52, 4.34, 38.17], [-7.15, 1.49, 38.17], [-8.52, 2.61, 37.62], [-7.15, 1.03, 36.31], [-7.15, 5.0, 35.76], [-8.52, 2.15, 35.76], [-7.15, 3.27, 35.2], [-8.52, 1.69, 33.9], [-8.52, 5.66, 33.35], [-7.15, 2.81, 33.35], [-8.52, 3.94, 32.79], [-7.15, 2.36, 31.49], [-7.15, 0.63, 30.93], [-8.52, 3.48, 30.94], [-7.14, 4.59, 30.39], [-8.53, 2.97, 29.11], [-8.53, 1.23, 28.59], [-7.13, 4.07, 28.53], [-8.52, 5.2, 28.05], [-7.17, 3.54, 26.67], [-7.11, 1.73, 26.34], [-8.52, 4.81, 26.26], [-7.16, 0.05, 25.53], [-11.28, 4.9, 43.59], [-11.28, 3.15, 43.02], [-9.9, 0.13, 42.94], [-11.28, 1.38, 42.51], [-9.9, 5.48, 41.11], [-9.9, 3.74, 40.57], [-11.28, 0.92, 40.59], [-9.9, 2.02, 40.02], [-11.28, 0.38, 38.73], [-11.28, 4.34, 38.17], [-9.9, 1.49, 38.17], [-11.28, 2.61, 37.62], [-9.9, 1.03, 36.31], [-9.9, 5.0, 35.76], [-11.28, 2.15, 35.76], [-9.9, 3.27, 35.2], [-11.28, 1.69, 33.9], [-11.28, 5.66, 33.35], [-9.9, 2.81, 33.35], [-11.28, 3.94, 32.79], [-9.9, 2.36, 31.49], [-9.9, 0.63, 30.93], [-11.28, 3.48, 30.94], [-9.91, 4.59, 30.38], [-11.29, 2.94, 29.08], [-11.29, 1.19, 28.51], [-9.93, 4.07, 28.52], [-11.29, 5.17, 27.92], [-9.85, 3.55, 26.68], [-9.89, 1.77, 26.27], [-11.24, 4.6, 25.87], [-9.84, 0.09, 25.55], [-0.26, 4.9, 43.59], [-0.25, 3.15, 43.02], [-12.66, 0.13, 42.94], [-0.26, 1.38, 42.51], [-12.66, 5.48, 41.11], [-12.66, 3.74, 40.57], [-0.26, 0.92, 40.59], [-12.66, 2.02, 40.02], [-0.26, 0.38, 38.73], [-0.25, 4.34, 38.17], [-12.66, 1.49, 38.17], [-0.26, 2.61, 37.62], [-12.66, 1.03, 36.31], [-12.66, 5.0, 35.76], [-0.26, 2.15, 35.76], [-12.66, 3.27, 35.2], [-0.26, 1.69, 33.9], [-0.25, 5.66, 33.35], [-12.66, 2.81, 33.35], [-0.26, 3.94, 32.79], [-12.66, 2.36, 31.49], [-12.66, 0.63, 30.93], [-0.26, 3.48, 30.94], [-12.66, 4.59, 30.36], [-0.25, 2.94, 29.08], [-0.25, 1.2, 28.51], [-12.66, 4.06, 28.43], [-0.25, 5.17, 27.92], [-12.67, 3.48, 26.54], [-12.66, 1.64, 26.32], [-0.31, 4.6, 25.82], [-12.66, 5.7, 25.42], [-3.01, 4.9, 43.59], [-3.01, 3.15, 43.02], [-1.63, 0.13, 42.94], [-3.01, 1.38, 42.51], [-1.63, 5.48, 41.11], [-1.63, 3.74, 40.57], [-3.01, 0.92, 40.59], [-1.63, 2.02, 40.02], [-3.01, 0.38, 38.73], [-3.01, 4.34, 38.17], [-1.63, 1.49, 38.17], [-3.01, 2.61, 37.62], [-1.63, 1.03, 36.31], [-1.63, 5.0, 35.76], [-3.01, 2.15, 35.76], [-1.63, 3.27, 35.2], [-3.01, 1.69, 33.9], [-3.01, 5.66, 33.35], [-1.63, 2.81, 33.35], [-3.01, 3.94, 32.79], [-1.63, 2.36, 31.49], [-1.63, 0.63, 30.93], [-3.01, 3.48, 30.94], [-1.63, 4.59, 30.38], [-3.01, 2.97, 29.11], [-3.0, 1.24, 28.59], [-1.6, 4.07, 28.51], [-3.01, 5.2, 28.05], [-1.68, 3.56, 26.66], [-1.65, 1.77, 26.23], [-3.02, 4.81, 26.26], [-1.7, 0.09, 25.53]], "relaxed_positions_A": [[-8.11, 5.24, 6.81], [-5.88, 1.01, 7.21], [-8.11, 2.3, 7.74], [-8.4, 3.98, 7.93], [-5.61, 4.01, 8.26], [-7.91, 4.43, 9.63], [-6.13, 4.56, 9.89], [-5.83, 0.57, 9.98], [-8.19, 1.8, 10.7], [-5.78, 3.5, 11.2], [-8.02, 0.64, 13.07], [-5.63, 4.67, 13.55], [-7.99, 3.45, 14.2], [-7.7, 1.75, 14.35], [-5.92, 1.65, 14.67], [-8.21, 1.2, 15.99], [-5.4, 1.1, 16.31], [-5.69, 5.1, 16.46], [-7.93, 3.88, 17.11], [-5.72, 2.21, 17.59], [-8.11, 4.93, 19.61], [-5.83, 0.94, 19.96], [-8.07, 2.14, 20.66], [-8.4, 3.82, 20.89], [-5.5, 3.85, 21.31], [-7.86, 4.33, 22.54], [-6.09, 4.58, 22.83], [-5.83, 0.58, 22.68], [-8.22, 1.55, 23.47], [-5.73, 3.66, 24.25], [-3.52, 5.24, 6.81], [-1.29, 1.01, 7.21], [-3.52, 2.3, 7.74], [-3.81, 3.98, 7.93], [-1.01, 4.01, 8.26], [-3.31, 4.43, 9.63], [-1.53, 4.56, 9.89], [-1.24, 0.57, 9.98], [-3.6, 1.8, 10.7], [-1.19, 3.5, 11.2], [-3.42, 0.64, 13.07], [-1.04, 4.67, 13.55], [-3.4, 3.45, 14.2], [-3.11, 1.75, 14.35], [-1.32, 1.65, 14.67], [-3.62, 1.2, 15.99], [-0.81, 1.1, 16.31], [-1.1, 5.1, 16.46], [-3.34, 3.88, 17.11], [-1.13, 2.21, 17.59], [-3.49, 4.94, 19.62], [-1.28, 0.96, 19.89], [-3.48, 2.14, 20.67], [-3.72, 3.83, 20.92], [-0.99, 3.88, 21.14], [-3.13, 4.29, 22.59], [-1.34, 4.61, 22.76], [-1.21, 0.62, 22.56], [-3.54, 1.55, 23.45], [-0.7, 3.74, 24.13], [-12.7, 5.24, 6.81], [-10.48, 1.01, 7.21], [-12.71, 2.3, 7.74], [-13.0, 3.98, 7.93], [-10.2, 4.01, 8.26], [-12.5, 4.43, 9.63], [-10.72, 4.56, 9.89], [-10.43, 0.57, 9.98], [-12.78, 1.8, 10.7], [-10.38, 3.5, 11.2], [-12.61, 0.64, 13.07], [-10.23, 4.67, 13.55], [-12.59, 3.45, 14.2], [-12.29, 1.75, 14.35], [-10.51, 1.65, 14.67], [-12.81, 1.2, 15.99], [-10.0, 1.1, 16.31], [-10.29, 5.1, 16.46], [-12.52, 3.88, 17.11], [-10.31, 2.21, 17.59], [-12.74, 5.03, 19.4], [-10.44, 0.95, 19.9], [-12.66, 2.23, 20.46], [-13.03, 3.9, 20.66], [-10.17, 3.81, 21.29], [-12.53, 4.59, 22.23], [-10.82, 4.64, 22.74], [-10.41, 0.6, 22.6], [-12.77, 1.74, 23.32], [-10.85, 3.7, 24.19], [-5.77, 4.92, 43.57], [-5.77, 3.18, 43.01], [-4.39, 0.16, 42.92], [-5.77, 1.41, 42.49], [-4.4, 5.51, 41.09], [-4.39, 3.77, 40.55], [-5.77, 0.94, 40.57], [-4.39, 2.04, 40.0], [-5.77, 0.4, 38.71], [-5.77, 4.37, 38.15], [-4.39, 1.52, 38.15], [-5.77, 2.64, 37.6], [-4.39, 1.06, 36.29], [-4.39, 5.03, 35.74], [-5.77, 2.18, 35.74], [-4.39, 3.3, 35.18], [-5.77, 1.72, 33.88], [-5.77, 5.69, 33.33], [-4.39, 2.84, 33.33], [-5.77, 3.96, 32.77], [-4.39, 2.38, 31.47], [-4.39, 0.65, 30.92], [-5.77, 3.5, 30.92], [-4.4, 4.62, 30.35], [-5.77, 2.94, 29.09], [-5.78, 1.19, 28.56], [-4.41, 4.07, 28.51], [-5.78, 5.17, 27.94], [-4.37, 3.54, 26.66], [-4.43, 1.71, 26.38], [-5.77, 4.58, 25.9], [-4.39, 0.05, 25.54], [-8.53, 4.92, 43.57], [-8.53, 3.18, 43.01], [-7.15, 0.16, 42.92], [-8.53, 1.41, 42.49], [-7.15, 5.51, 41.09], [-7.15, 3.77, 40.55], [-8.53, 0.94, 40.57], [-7.15, 2.04, 40.0], [-8.53, 0.4, 38.71], [-8.53, 4.37, 38.15], [-7.15, 1.52, 38.15], [-8.53, 2.64, 37.6], [-7.15, 1.06, 36.29], [-7.15, 5.03, 35.74], [-8.53, 2.18, 35.74], [-7.15, 3.3, 35.18], [-8.53, 1.72, 33.88], [-8.53, 5.69, 33.33], [-7.15, 2.84, 33.33], [-8.53, 3.96, 32.77], [-7.15, 2.38, 31.47], [-7.15, 0.65, 30.92], [-8.53, 3.5, 30.92], [-7.15, 4.61, 30.35], [-8.53, 2.97, 29.09], [-8.53, 1.23, 28.58], [-7.13, 4.07, 28.5], [-8.52, 5.2, 28.01], [-7.17, 3.53, 26.65], [-7.11, 1.7, 26.34], [-8.52, 4.8, 26.24], [-7.16, 0.03, 25.49], [-11.29, 4.92, 43.57], [-11.28, 3.18, 43.01], [-9.91, 0.16, 42.92], [-11.29, 1.41, 42.49], [-9.91, 5.51, 41.09], [-9.91, 3.77, 40.55], [-11.29, 0.94, 40.57], [-9.91, 2.04, 40.0], [-11.29, 0.4, 38.71], [-11.28, 4.37, 38.15], [-9.91, 1.52, 38.15], [-11.29, 2.64, 37.6], [-9.91, 1.06, 36.29], [-9.91, 5.03, 35.74], [-11.29, 2.18, 35.74], [-9.91, 3.3, 35.18], [-11.29, 1.72, 33.88], [-11.28, 5.69, 33.33], [-9.91, 2.84, 33.33], [-11.29, 3.96, 32.77], [-9.91, 2.38, 31.47], [-9.91, 0.65, 30.92], [-11.29, 3.5, 30.92], [-9.91, 4.61, 30.35], [-11.3, 2.94, 29.06], [-11.29, 1.19, 28.51], [-9.93, 4.07, 28.49], [-11.29, 5.16, 27.88], [-9.86, 3.54, 26.66], [-9.9, 1.75, 26.26], [-11.24, 4.59, 25.86], [-9.85, 0.08, 25.52], [-0.26, 4.92, 43.57], [-0.26, 3.18, 43.01], [-12.66, 0.16, 42.92], [-0.26, 1.41, 42.49], [-12.66, 5.51, 41.09], [-12.66, 3.77, 40.55], [-0.26, 0.94, 40.57], [-12.66, 2.04, 40.0], [-0.26, 0.4, 38.71], [-0.26, 4.37, 38.15], [-12.66, 1.52, 38.15], [-0.26, 2.64, 37.6], [-12.66, 1.06, 36.29], [-12.66, 5.03, 35.74], [-0.26, 2.18, 35.74], [-12.66, 3.3, 35.18], [-0.26, 1.72, 33.88], [-0.26, 5.69, 33.33], [-12.66, 2.84, 33.33], [-0.26, 3.96, 32.77], [-12.66, 2.38, 31.47], [-12.66, 0.65, 30.92], [-0.26, 3.5, 30.92], [-12.66, 4.61, 30.33], [-0.25, 2.94, 29.06], [-0.26, 1.19, 28.5], [-12.67, 4.06, 28.41], [-0.26, 5.17, 27.87], [-12.67, 3.47, 26.53], [-12.66, 1.62, 26.32], [-0.31, 4.6, 25.82], [-12.66, 5.68, 25.38], [-3.02, 4.92, 43.57], [-3.02, 3.18, 43.01], [-1.64, 0.16, 42.92], [-3.02, 1.41, 42.49], [-1.64, 5.51, 41.09], [-1.64, 3.77, 40.55], [-3.02, 0.94, 40.57], [-1.64, 2.04, 40.0], [-3.02, 0.4, 38.71], [-3.02, 4.37, 38.15], [-1.64, 1.52, 38.15], [-3.02, 2.64, 37.6], [-1.64, 1.06, 36.29], [-1.64, 5.03, 35.74], [-3.02, 2.18, 35.74], [-1.64, 3.3, 35.18], [-3.02, 1.72, 33.88], [-3.02, 5.69, 33.33], [-1.64, 2.84, 33.33], [-3.02, 3.96, 32.77], [-1.64, 2.38, 31.47], [-1.64, 0.65, 30.92], [-3.02, 3.5, 30.92], [-1.63, 4.62, 30.35], [-3.01, 2.98, 29.09], [-3.0, 1.23, 28.58], [-1.61, 4.07, 28.49], [-3.02, 5.2, 28.01], [-1.69, 3.55, 26.64], [-1.66, 1.76, 26.22], [-3.03, 4.81, 26.24], [-1.71, 0.08, 25.49]], "largest_force_eV_per_A": 0.069}, "run_times": ["structure search with the learned potential PET-MAD and D3 (250 atoms): 621 s on 16 vCPUs (Intel Xeon).", "r²SCAN+rVV10 potentials and edges of a bulk crystal in our DFT code, 2 runs (4 to 20 atoms): 5 to 19 s each on 16 vCPUs (AMD EPYC).", "HSE06 band edges of a bulk crystal in our DFT code (20 atoms): 12 s on 60 vCPUs (AMD EPYC).", "HSE06 band edges of a bulk crystal in our DFT code (4 atoms): 6 s on 16 vCPUs (AMD EPYC).", "r²SCAN+rVV10 relaxation of a slab in our DFT code, 4 runs (90 to 250 atoms): 90 to 4,716 s each on 16 vCPUs (AMD EPYC, Intel Xeon).", "r²SCAN+rVV10 single point of a slab in our DFT code, 3 runs (90 to 250 atoms): 44 to 368 s each on 16 vCPUs (AMD EPYC, Intel Xeon)."]}